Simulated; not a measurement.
{"property": "nucleation of a metal on a surface: a small cluster, flat against heaped", "metal": "Ru", "atoms": 6, "substrate": "α-cristobalite SiO₂(101) with 4.9 Si–CH₃ per nm²", "series": ["Ru clusters on α-cristobalite SiO₂(101) with 4.9 Si–CH₃ per nm², by the number of atoms", "Clusters of 6 atoms on α-cristobalite SiO₂(101) with 4.9 Si–CH₃ per nm², by the metal", "Clusters of 6 Ru atoms, by the substrate"], "slab": "The slab was cut from the bulk crystal, with two sheets of tetrahedra. Its lowest layers are held at the bulk's places, and their cut bonds are capped with H. Its top was annealed with the learned potential PET-MAD-S 1.6, and r²SCAN+rVV10 then chose among several forms. Its cell has 128 atoms.", "method": "Plane-wave PAW DFT, with a dipole correction, a 2×2 k-mesh and 0.03 eV of Gaussian smearing, from which the energies are extrapolated to none. r²SCAN+rVV10 (cutoff 570 eV) chose the structures. PBEsol (510 eV) and rev-vdW-DF2 (510 eV) relaxed those again wherever they give a value, with no wider search. All are on r²SCAN+rVV10's lattice. HSE06+D3(BJ) (510 eV) gives single points on r²SCAN+rVV10's structures. In the DFT code each final energy had a search for lower electronic states with collinear spins, which doesn't try every magnetic order. There is no spin–orbit, zero-point or thermal term, and no vibrations were calculated. The free atom is in each method's lowest state, which needn't be the real atom's.", "search": "The learned potentials PET-MAD-S v1.6.0 and PET-OMat-S v1.0.0 (with D3) and a third one relaxed 546 random, grown and altered starts, and any that split or came within 4.3 Å of its periodic image was dropped. r²SCAN+rVV10 at 450 eV on a 1×1 k-mesh shifted off Γ began to relax 14 of their low structures, and went on with 6, of which 2 had the full settings. A potential also chose some of the relaxations' steps, but every structure here ends on DFT's own forces (at most 0.06 eV/Å, or 0.08 in the other relaxed methods).", "definitions": "A cluster is heaped if an atom sits on top of others, or stands over 1.2 Å above one and clearly further from the slab, so an upright one counts. Any other is called flat, and can be tilted, puckered or even three-dimensional. Either may be a saddle. One under which a bond of the slab has parted counts apart, as reacted. Reactions, alloying and defects weren't searched for. But for their difference, the energies are of the lower of flat and heaped, and a positive binding is a gain.", "known_errors": "This method missed our own marks against measurements. In r²SCAN+rVV10, dimers' binding on metals had a median error of 47% (0.09 eV; always guessing the measured median gives 34%), too strong in 6 of 14, with the right sign in 10 of 11 changes over 0.1 eV. Lone atoms' binding, nearly all on metals, had a median error of 26% (0.53 eV; always guessing the measured median gives 15%), too strong in 21 of 26, with the right sign in 48 of 62 changes over 0.1 eV. Whether the flat cluster of six is the lower gave the observed wetting in 50 of 59 pairs, and wrongly said 'wets' in 9 and 'does not wet' in 0, while guessing that metals alone are wetted gets 50. No nitride, silica or passivated face was among these. A search of twice the effort from another seed, on 25 random pairs of this sort, ended over 0.1 eV lower for 8 of 129 structures and as much higher for 1 (by at most 1.2 eV, or 11% of that one's binding against free atoms). It found 6 forms that the first hadn't, and missed 3. With a denser mesh (and a metal one layer thicker) or a wider sheet, the binding per atom of 12 clusters of four against free atoms moved by at most 0.09 eV (2%). Heaped less flat moved by at most 0.11 eV (10% of its mean size), but for one case whose new search missed the lowest heap, by 2.0 eV.", "doubts": ["Some of these results are doubtful; see the notes after them."], "energies_eV": {"binding per atom, against lone adatoms": {"r²SCAN+rVV10": 2.69, "PBEsol": 2.9, "rev-vdW-DF2": 3.05, "HSE06+D3(BJ)": 2.24}, "binding of the last atom, against a lone adatom": {"r²SCAN+rVV10": 3.84, "PBEsol": 3.65, "rev-vdW-DF2": 3.6}, "energy per atom over the bulk metal": {"r²SCAN+rVV10": 3.19, "PBEsol": 3.29, "rev-vdW-DF2": 3.2}, "binding per atom, against free atoms": {"r²SCAN+rVV10": 3.48, "PBEsol": 4.48, "rev-vdW-DF2": 3.96, "HSE06+D3(BJ)": 2.85}, "binding against two clusters, of 4 and 2 atoms": {"r²SCAN+rVV10": 5.49, "PBEsol": 6.27, "rev-vdW-DF2": 5.3, "HSE06+D3(BJ)": 4.8}, "binding against two clusters, of 3 and 3 atoms": {"r²SCAN+rVV10": 5.38, "PBEsol": 6.86, "rev-vdW-DF2": 6.11}}, "agreement_on_the_sign": {"binding per atom, against lone adatoms": "all 4 methods agree"}, "forms_not_found": {"flat": "Of the flat structures that r²SCAN+rVV10 followed, 3 became heaped."}, "structures_in_r²SCAN+rVV10": {"surface_cell_ang": [[12.86, 0.0], [-2.05, 12.69]], "heaped": {"shape": "three-dimensional", "raised_atoms": 3, "distances_between_neighbours_ang": [2.39, 2.4, 2.43, 2.43, 2.44, 2.45, 2.47, 2.47, 2.47, 2.49, 2.52, 2.53], "each_atom's_nearest_in_the_slab_ang": ["H 3.10, H 3.56", "H 2.99, H 3.00", "H 3.19", "H 2.05, H 2.08, C 2.45", "H 1.96, O 2.36, C 2.52", "H 1.87, C 2.42, O 2.54"], "heights_over_the_clean_slab's_highest_atom_but_H_ang": [2.73, 2.0, 2.92, 1.3, 0.57, 0.37], "largest_move_of_a_slab_atom_but_H_ang": 0.37, "bader_charge_e": 0.14, "atoms'_Hirshfeld_moments_muB": [1.9, 2.6, 1.7, 0.3, 0.7, 0.6], "moment_of_the_cell_muB": 8.0, "highest_filled_and_lowest_empty_level_on_the_mesh_from_the_vacuum_eV": [-3.64, -2.94], "binding_within_the_cluster_lifted_off_and_frozen_eV": 18.96, "binding_of_that_frozen_cluster_to_the_slab_eV": 1.95, "distance_to_its_periodic_image_ang": 9.5, "atoms_from_its_middle_ang": ["Ru 0.48 1.23 1.08", "Ru -1.73 0.39 0.35", "Ru 0.00 -1.14 1.27", "Ru 1.68 -0.38 -0.35", "Ru -0.48 -1.26 -1.07", "Ru 0.04 1.15 -1.28"], "nearest_slab_atoms_ang": ["H -0.88 2.78 -1.24", "H -2.08 -2.34 -0.82", "H 2.74 0.47 -1.87", "H 3.10 -1.33 -1.53", "O -0.66 -1.44 -3.42", "C -0.62 3.26 -2.26", "C 3.42 -0.40 -2.08", "C -2.12 -3.06 -1.71", "O 0.34 1.00 -3.80", "H -1.37 -3.84 -1.57", "H 2.39 2.79 -1.48", "H 0.24 3.91 -2.09", "Si -0.52 2.40 -3.89", "Si -2.01 -2.36 -3.41", "H 4.42 -0.14 -1.75", "H -1.51 3.91 -2.35"]}}, "states_in_HSE06+D3(BJ)": {"heaped": {"moment_of_the_cell_muB": 8.0, "highest_filled_and_lowest_empty_level_on_the_mesh_from_the_vacuum_eV": [-3.92, -2.53]}, "clean slab": {"band_edges_from_the_vacuum_on_a_2x2_mesh_through_Gamma_eV": [-8.12, -0.72]}}, "lone_adatom": {"binding_against_the_free_atom_eV": {"r²SCAN+rVV10": 0.8, "PBEsol": 1.58, "rev-vdW-DF2": 0.91, "HSE06+D3(BJ)": 0.6}, "in_r²SCAN+rVV10": {"each_atom's_nearest_in_the_slab_ang": ["H 1.74, H 1.81, C 2.35, C 2.42, O 2.43"], "heights_over_the_clean_slab's_highest_atom_but_H_ang": [-0.27], "largest_move_of_a_slab_atom_but_H_ang": 0.22, "bader_charge_e": 0.21, "atoms'_Hirshfeld_moments_muB": [1.8], "moment_of_the_cell_muB": 2.0, "highest_filled_and_lowest_empty_level_on_the_mesh_from_the_vacuum_eV": [-3.49, -1.88]}}, "free_atom's_unpaired_electrons": {"r²SCAN+rVV10": 4.0, "PBEsol": 4.0, "rev-vdW-DF2": 4.0, "HSE06+D3(BJ)": 4.0}, "bulk_metal_cohesive_energy_eV": {"r²SCAN+rVV10": 6.67, "PBEsol": 7.77, "rev-vdW-DF2": 7.16}, "clean_slab_in_r²SCAN+rVV10": {"band_edges_from_the_vacuum_on_a_2x2_mesh_through_Gamma_eV": [-7.33, -0.64]}, "other_runs": "Those of the lone adatom, the clean slab and the other references are in this pair's record of two atoms, and each smaller cluster's in its own.", "notes_on_the_results": {"doubts": ["With 1, 2, 3 and 4 Ru a reacted structure lies lower in r²SCAN+rVV10, so the intact ones that the energies use are only metastable.", "The program questioned the state or energy of the heaped cluster in rev-vdW-DF2 (unconfirmed_state) and the heaped cluster in HSE06+D3(BJ) (dispersion_reference_change)."]}, "run_times": ["relaxations with a learned potential, and not DFT, 4 runs (134 atoms): 1 to 26 s each on one shared H100.", "search for a cluster's structures on the learned potential PET-MAD-S v1.6.0 (134 atoms): 971 s on 8 vCPUs (Intel Xeon).", "search for a cluster's structures on the learned potential PET-OMat-S v1.0.0 (134 atoms): 1,151 s on 8 vCPUs (Intel Xeon).", "r²SCAN+rVV10 points of a first look at a cluster (first steps chosen on PET-MAD-S v1.6.0, corrected to them), in the DFT code, 5 runs (134 atoms): 503 to 1,571 s each on 8 vCPUs (AMD EPYC, Intel Xeon).", "r²SCAN+rVV10 points of a first look at a cluster (first steps chosen on PET-OMat-S v1.0.0, corrected to them), in the DFT code, 4 runs (134 atoms): 740 to 1,895 s each on 8 vCPUs (AMD EPYC 9755, Intel Xeon).", "r²SCAN+rVV10 points of a first look at a cluster, in the DFT code, 5 runs (134 atoms): 968 to 2,529 s each on 8 vCPUs (AMD EPYC 9755, Intel Xeon).", "r²SCAN+rVV10 points that relax a cluster (first steps chosen on PET-OMat-S v1.0.0, corrected to them), in the DFT code, 3 runs (134 atoms): 1,466 to 2,897 s each on 8 vCPUs (AMD EPYC 9755, Intel Xeon).", "r²SCAN+rVV10 points that relax a cluster (first steps chosen on PET-MAD-S v1.6.0, corrected to them), in the DFT code, 2 runs (134 atoms): 837 to 3,203 s each on 8 vCPUs (AMD EPYC 9755, Intel Xeon).", "r²SCAN+rVV10 points that relax a cluster, in the DFT code (134 atoms): 554 s on 8 vCPUs (Intel Xeon).", "r²SCAN+rVV10 points that relax a cluster, with the search for lower states (first steps chosen on PET-OMat-S v1.0.0, corrected to them), in the DFT code (134 atoms): 2,096 s on 16 vCPUs (Intel Xeon).", "r²SCAN+rVV10 points that relax a cluster, with the search for lower states, in the DFT code (134 atoms): 656 s on 16 vCPUs (AMD EPYC).", "PBEsol points that relax a cluster, with the search for lower states (first steps chosen on PET-OMat-S v1.0.0, corrected to them), in the DFT code (134 atoms): 594 s on 16 vCPUs (AMD EPYC 9755).", "rev-vdW-DF2 points that relax a cluster, with the search for lower states (first steps chosen on PET-OMat-S v1.0.0, corrected to them), in the DFT code (134 atoms): 856 s on 16 vCPUs (AMD EPYC 9755).", "HSE06+D3(BJ) single point of a cluster on its slab, with the search for lower states, in the DFT code (134 atoms): 8,976 s on 32 vCPUs (AMD EPYC).", "r²SCAN+rVV10 single points of a cluster lifted off its slab, with the search for lower states, in the DFT code (6 atoms): 843 s on 8 vCPUs (AMD EPYC 9755)."]}